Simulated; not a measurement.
{"formula": "BiRh2O5", "space_group": "Pnma", "property": "plasma frequency and Fermi velocity", "method": {"name": "r²SCAN", "program": "The DFT code and BoltzTraP2 26.3.1", "known_error": "In our tests on 28 metals, its plasma frequencies missed the measured ones by 13% in the median and were mostly too high, most of all in the magnets Fe and FeSn, at 1.7 and 2.6 times the measured."}, "notes": ["BoltzTraP2 interpolated the bands from 1729 irreducible k-points. The sums over the Fermi surface are at 300 K, without spin–orbit coupling. The plasma frequency is Drude's, unscreened. All electrons are taken to have one mean free path λ, which isn't calculated. Correlations that make electrons heavier are left out."], "values": {"plasma_frequency_eV": 1.87, "rms_fermi_velocity_1e5_m_per_s": 2.14, "resistivity_times_mean_free_path_1e-16_ohm_m2": 32.6, "lowest_plasma_frequency_eV": 1.18, "highest_plasma_frequency_eV": 2.5, "resistivity_times_mean_free_path_along_best_axis_1e-16_ohm_m2": 20.3, "resistivity_times_mean_free_path_along_worst_axis_1e-16_ohm_m2": 63.4}, "structure": {"cell": {"a": 7.125, "b": 10.056, "c": 5.131}, "sites": [["Bi", "4c", 0.2422, 0.25, 0.2229], ["Rh", "8d", 0.0789, 0.559, 0.2505], ["O", "4c", 0.379, 0.25, 0.605], ["O", "8d", 0.0212, 0.1175, 0.4033], ["O", "8d", 0.1679, 0.0487, 0.9327]], "relaxed_in": "r²SCAN", "starting_structure": "a guess, made by putting other elements into another crystal's structure, and relaxing or resizing it with learned potentials"}, "ground_state": {"method": "r²SCAN", "program": "dft", "energy_above_hull_meV_per_atom": 0, "magnetic_order": "none"}, "notes_on_the_results": {"notes": ["The plasma frequency is 2.50 eV along b, 1.70 along a and 1.18 along c, with a root mean square of 1.87. On their own k-mesh, these sums have 0.34 states per eV and atom at the Fermi level.", "The resistivity times λ is 20.3 × 10⁻¹⁶ Ω m² along b, 36.9 along a and 63.4 along c, with a harmonic mean of 32.6.", "The remaining notes are on the crystal's structure and ground state.", "The ground state's Fermi level lies about 0.4 eV below a gap of about 0.9 eV, with 4 holes between them for every 32 atoms."]}, "run_times": {"this_property": ["r²SCAN single point with band energies, 11 runs (32 atoms, 120 k-points): from 44 s (bands at 108 k-points) to 2.5 min (bands at 576 k-points) on 16 vCPUs (Intel Xeon), summing to 19 min.", "BoltzTraP2, band interpolation and Boltzmann transport, 5 runs (32 atoms, 8 bands): from 3 s (48 irreducible k-points) to 23 s (1,729 irreducible k-points) on 4 vCPUs (AMD EPYC), summing to 39 s.", "Together these used 5.0 vCPU-hours."]}}